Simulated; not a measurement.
{"formula": "BaIn3Ga", "space_group": "Cmcm", "property": "Bader charges", "method": {"name": "r²SCAN, with Bader's analysis of the density", "program": "our DFT code", "known_error": "In our tests on over 100 crystals, our DFT code's and VASP's mean charges of an element differed by 0.01 e in the median, and by about 0.3 e at most, in perchlorates, where our DFT code's match a calculation with all the electrons."}, "notes": ["Sites are numbered by element in the order of the structure's list, and are given only where an element's atoms differ by 0.05 e or more.", "A Bader charge is not an oxidation state: in a salt it's usually smaller, and in an alloy it also counts how the atoms share the space.", "Our own script averages the atoms' charges, and gives any maximum of the density on a bond between two like atoms of a non-metal or metalloid to those atoms.", "Electrons between the atoms, as in an electride, count as an atom's unless the density has a maximum there."], "structure": {"cell": {"a": 6.943, "b": 11.676, "c": 6.934}, "sites": [["Ba", "4c", 0, 0.2448, 0.25], ["In", "4c", 0, 0.8623, 0.25], ["In", "8e", 0.2629, 0, 0], ["Ga", "4c", 0, 0.6316, 0.25]], "relaxed_in": "r²SCAN", "starting_structure": "a guess, made by putting other elements into another crystal's structure, and relaxing or resizing it with learned potentials"}, "values": {"mean_charges_e": {"Ba": 1.25, "In": -0.26, "Ga": -0.48}, "charges_of_unlike_sites_e": {"In1": -0.38, "In2": -0.2}, "mean_basin_volumes_Å3": {"Ba": 29.2, "In": 28.8, "Ga": 25.0}}, "ground_state": {"method": "r²SCAN", "program": "our DFT code", "energy_above_hull_meV_per_atom": 6, "magnetic_order": "none"}, "run_times": {"this_property": ["Our DFT code, r²SCAN single point with Bader charges (10 atoms, 300 k-points): 30 s on 4 vCPUs (AMD EPYC)."]}}